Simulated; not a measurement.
{"property": "how strain changes a point defect's energies", "host": "polar Hf0.5Zr0.5O2 with its cations ordered", "formula": "HfZrO4", "defect": "Al on a site of Zr paired with C on a site of O", "symbol": "Al_Zr–C_O", "method": "Plane-wave PAW DFT, in a supercell of 144 sites with one k-point away from Γ, Gaussian smearing of 0.01 eV and no symmetry, at 0 K and without vibrations, dispersion or spin–orbit coupling. Each charge starts from its own lowest site, structure and spin, which a search of many sites, rebonded shapes and random moves had found in r²SCAN and HSE06, without strain and with an older build. HSE06 relaxed the atoms to 0.005 eV/Å without strain, and to 0.01 at each strain of the series. DD-r²SCAN and r²SCAN each moved the atoms again, without strain. Each method has its own lattice and elastic constants, and its cutoff's middle is 510 eV in HSE06, 570 eV in DD-r²SCAN and 570 eV in r²SCAN. DD-r²SCAN is a dielectric-dependent global hybrid on r²SCAN, whose 20.5% of exact exchange is the inverse of r²SCAN's optical permittivity. Each relaxed cell was searched for lower electronic states, with an open shell's net spin held. A strained one starts from the unstrained structure and magnetic order, so another form may come lower under strain. Dipoles come from the stress less the perfect supercell's, averaged over the defect's own symmetry. Charged formation energies have Kumagai and Oba's correction, with r²SCAN's static permittivity and its slope in the strain. Their dipoles take the band edge's own slope, in place of the program's estimated offset.", "known_error": "Against measurements, and as a share of their mean size, HSE06 missed the volumes of 12 dopants in Si, Ge, GaAs and diamond by 20% on average, the pressure shifts of 16 levels in Si, Ge, GaAs and InP by 19%, and the traceless dipoles of 6 defects in Si and diamond by 26%, with every clear sign right. Most of those levels' shifts are largely the band's own. No other host was checked, and so no oxide or nitride.", "definitions": "Strain and stress are positive in tension. The conventional cell's a lies along x and its b in the plane of x and y, and tensors are listed as xx, yy, zz, yz, xz and xy. The elastic dipole is minus the formation energy's slope in the strain, with the atoms' chemical potentials fixed. The relaxation volume is that energy's slope in the pressure, where 1 Å³ is 6.24 meV/GPa. It's the crystal's change of volume at a fixed number of sites. An atom's listed neighbours are only its nearest, and may leave out bonds that are over about a tenth longer. A charged defect's values depend on where its electrons go, and have the Fermi level tied to the valence band's top unless they name the conduction band. Where a strain splits either edge, dipoles and slopes take its mean, while the series takes the highest valence state and the lowest conduction one. Under biaxial strain the crystal is a film on the named plane with a free face, and under uniaxial stress a bar along the named direction with free sides, both by linear elasticity. The values hold only for the printed form and its copies under the host's symmetry. Any form on an unlike site or along an unlike bond wasn't strained, though it can lie close in energy and have slopes of the other sign.", "notes": ["At the charge -3: In the search this pair lay above its separated parts at every Fermi level, so it isn't bound, and would last only while they can't move.", "By the search it can also take the charge +5, at which it wasn't strained.", "All the methods share a supercell and k-point that needn't have the host's symmetry. Where an unpaired electron has nearly equal orbitals to choose from, that can pick one or turn the dipole."], "host_crystal": {"space_group": "Pc", "a_b_c_Å": {"HSE06": [5.256, 5.046, 5.072], "DD-r²SCAN": [5.242, 5.034, 5.059], "r²SCAN": [5.265, 5.051, 5.078]}, "β_in_HSE06_degrees": 90.2, "volume_per_atom_Å3": {"HSE06": 11.21, "DD-r²SCAN": 11.13, "r²SCAN": 11.25}, "bulk_modulus_GPa": {"HSE06": 215, "DD-r²SCAN": 227, "r²SCAN": 214}, "elastic_constants_in_HSE06_GPa": {"C11": 370, "C12": 141, "C13": 105, "C22": 415, "C23": 132, "C25": 3, "C33": 406, "C35": 3, "C44": 95, "C46": -2, "C55": 88, "C66": 130}, "band_gap_eV": {"HSE06": 5.63, "DD-r²SCAN": 6.36, "r²SCAN": 4.47}, "gap_under_pressure_meV_per_GPa": {"HSE06": 10.9, "DD-r²SCAN": 13.5, "r²SCAN": 13.0}, "dipole_to_add_per_unit_charge_for_the_conduction_band_in_HSE06_eV": [-0.3, 3.6, 4.3, 0.0, 0.6, 0.0]}, "states": [{"charge": 3, "net_spin_μB": 0, "structure_in_HSE06": {"point_group_within_0.1_Å": "1", "in_words": "One Al lies between the sites, with 4 O at 1.80 to 1.94 Å and 1 C at 1.96 Å. One C lies between the sites, with 2 O at 1.28 to 1.30 Å and 1 Al at 1.96 Å. A site of Zr, which in the perfect crystal has 7 neighbours at a mean 2.16 Å, is empty, with 2 O at 2.00 to 2.01 Å and 4 O at 2.17 to 2.28 Å from its middle. A site of O, which in the perfect crystal has 3 neighbours at a mean 2.10 Å, is empty, with 1 Hf at 2.33 Å and 1 Zr at 2.35 Å from its middle. The host's other largest moves are O by 0.39 Å, O by 0.35 Å and O by 0.31 Å.", "nearest_atoms_Å": ["Al 0.08 1.36 0.07", "C -0.73 -0.38 0.39", "O -1.67 -0.76 -0.39", "O -0.77 -0.83 1.61", "O 1.28 1.46 1.40", "O -1.18 1.79 -1.19", "O 1.48 1.40 -1.15", "O -1.28 1.80 1.38", "O 1.44 -3.33 -1.11", "Hf 0.17 -2.41 -2.57", "Zr 2.70 -2.35 0.24"]}, "Bader_charges_and_volumes_in_HSE06": "Al +2.55 e and 3.3 Å³; C +1.09 e and 8.5 Å³; the perfect host's Hf +2.78 e and 9.7 Å³; the perfect host's O -1.38 e and 11.9 Å³; the perfect host's Zr +2.74 e and 9.8 Å³", "elastic_dipole_eV": {"HSE06": [9.0, 4.7, 2.9, -2.1, 2.1, 0.8], "DD-r²SCAN": [8.5, 3.4, 1.8, -2.1, 2.3, 0.9], "r²SCAN": [8.5, 3.9, 1.9, -2.0, 2.2, 1.1]}, "relaxation_volume_Å3": {"HSE06": 4.2, "DD-r²SCAN": 3.3, "r²SCAN": 3.6}, "relaxation_volume_with_the_Fermi_level_at_the_conduction_band_Å3": {"HSE06": 9.5, "DD-r²SCAN": 9.7, "r²SCAN": 9.9}, "slopes_of_the_formation_energy": {"meV_per_%_of_biaxial_strain": {"(0 0 1)": {"HSE06": -120, "DD-r²SCAN": -108, "r²SCAN": -113}}, "meV_per_%_of_strain_under_uniaxial_stress": {"[1 0 0]": {"HSE06": -72, "DD-r²SCAN": -72, "r²SCAN": -71}}}}, {"charge": 0, "net_spin_μB": 1, "structure_in_HSE06": {"point_group_within_0.04_Å": "1", "in_words": "One Al has 3 O at 1.77 to 1.85 Å and 1 C at 1.93 Å, and lies 0.67 Å from a site of Zr, which in the perfect crystal has 7 neighbours at a mean 2.16 Å. One C lies between the sites, with 1 O at 1.47 Å, 1 Al at 1.93 Å and 1 Hf at 2.31 Å. A site of O, which in the perfect crystal has 3 neighbours at a mean 2.10 Å, is empty, with 1 Hf at 2.17 Å, 1 Zr at 2.26 Å and 1 Al at 2.37 Å from its middle. The host's other largest moves are O by 0.36 Å. The largest moments, in μB, are 0.60 on C.", "nearest_atoms_Å": ["Al -0.23 1.01 0.94", "C -0.34 -0.27 -0.51", "O -1.80 -0.23 -0.63", "O 1.12 1.98 1.56", "O -0.82 0.01 2.33", "O -1.47 2.25 1.51", "Hf -0.03 -1.68 -2.31", "Zr 2.44 -1.74 0.34"]}, "Bader_charges_and_volumes_in_HSE06": "Al +2.50 e and 3.9 Å³; C -0.79 e and 15.3 Å³", "elastic_dipole_eV": {"HSE06": [0.4, 5.6, 11.2, -2.7, 1.5, 1.0], "DD-r²SCAN": [0.0, 5.4, 11.2, -2.7, 1.4, 1.1], "r²SCAN": [-0.1, 5.2, 10.8, -2.7, 1.3, 1.1]}, "relaxation_volume_Å3": {"HSE06": 4.1, "DD-r²SCAN": 3.9, "r²SCAN": 3.9}, "slopes_of_the_formation_energy": {"meV_per_%_of_biaxial_strain": {"(0 0 1)": {"HSE06": 5, "DD-r²SCAN": 13, "r²SCAN": 13}}, "meV_per_%_of_strain_under_uniaxial_stress": {"[1 0 0]": {"HSE06": 30, "DD-r²SCAN": 35, "r²SCAN": 35}}}}, {"charge": -3, "net_spin_μB": 0, "structure_in_HSE06": {"point_group_within_0.1_Å": "1", "in_words": "One Al has 3 O at 1.84 to 1.98 Å, 1 C at 1.99 Å and 1 O at 2.22 Å, and lies 0.43 Å from a site of Zr, which in the perfect crystal has 7 neighbours at a mean 2.16 Å. One C has 1 Al at 1.99 Å, 1 Zr at 2.13 Å and 2 Hf at 2.14 to 2.17 Å, and lies 0.20 Å from a site of O, which in the perfect crystal has 4 neighbours at a mean 2.19 Å. The host's other largest moves are O by 0.33 Å.", "nearest_atoms_Å": ["C 0.71 0.56 0.41", "Al -0.71 -0.57 -0.40", "O -1.27 -1.42 1.14", "O 0.20 -1.92 -1.36", "O -2.31 -1.23 -1.36", "Zr 1.92 1.94 -0.67", "Hf -0.27 1.94 1.72", "Hf 2.25 -0.23 1.73", "O -1.97 0.98 0.55", "O 1.11 0.89 -2.24"]}, "Bader_charges_and_volumes_in_HSE06": "Al +2.52 e and 4.0 Å³; C -2.10 e and 15.8 Å³", "elastic_dipole_eV": {"HSE06": [2.2, 13.8, 15.1, -4.5, -4.3, 1.2], "DD-r²SCAN": [2.4, 14.2, 16.1, -4.8, -4.6, 1.3], "r²SCAN": [1.9, 13.0, 15.2, -4.6, -4.4, 1.4]}, "relaxation_volume_Å3": {"HSE06": 7.4, "DD-r²SCAN": 7.6, "r²SCAN": 7.3}, "relaxation_volume_with_the_Fermi_level_at_the_conduction_band_Å3": {"HSE06": 2.2, "DD-r²SCAN": 1.1, "r²SCAN": 1.1}, "slopes_of_the_formation_energy": {"meV_per_%_of_biaxial_strain": {"(0 0 1)": {"HSE06": -72, "DD-r²SCAN": -70, "r²SCAN": -57}}, "meV_per_%_of_strain_under_uniaxial_stress": {"[1 0 0]": {"HSE06": 43, "DD-r²SCAN": 47, "r²SCAN": 48}}}}], "levels": [{"transition": "(+3/0)", "above_the_valence_band_eV": {"HSE06": 3.4, "DD-r²SCAN": 3.68, "r²SCAN": 2.52}, "growth_of_its_distance_from_the_valence_band_meV_per_GPa": {"HSE06": 0, "DD-r²SCAN": 1, "r²SCAN": 1}, "growth_of_its_distance_from_the_conduction_band_meV_per_GPa": {"HSE06": 11, "DD-r²SCAN": 12, "r²SCAN": 12}}, {"transition": "(0/-3)", "notes": ["These charges' lowest forms are different centres, on unlike sites, along unlike axes or with their parts exchanged. So this level and its shifts hold only if the defect can move from one to the other."], "above_the_valence_band_eV": {"HSE06": 3.64, "DD-r²SCAN": 4.05, "r²SCAN": 2.82}, "growth_of_its_distance_from_the_valence_band_meV_per_GPa": {"HSE06": 7, "DD-r²SCAN": 8, "r²SCAN": 7}, "growth_of_its_distance_from_the_conduction_band_meV_per_GPa": {"HSE06": 4, "DD-r²SCAN": 6, "r²SCAN": 6}}], "agreement_of_the_methods": "Each of the defect's volumes and slopes has 3 methods. Of the 14 that aren't close to zero, they agree on every sign, and their range is a median 11% of the largest size. They agree on the order of the charges' volumes.", "series_in_HSE06": {"hydrostatic_pressure": {"volume_change_%": [-1.5, 0.0, 1.5], "pressure_GPa": [3.38, 0.0, -3.06], "band_gap_eV": [5.668, 5.627, 5.598], "charge_+3": {"change_in_formation_energy_meV": [71, 0, -93], "the_same_at_the_conduction_band_meV": [195, 0, -179], "mean_distance_from_Al_to_its_4_nearest_O_Å": [1.846, 1.853, 1.861], "mean_distance_from_C_to_its_2_nearest_O_Å": [1.287, 1.287, 1.287]}, "charge_0": {"change_in_formation_energy_meV": [77, 0, -87], "mean_distance_from_Al_to_its_3_nearest_O_Å": [1.807, 1.809, 1.812], "mean_distance_from_C_to_its_1_nearest_O_Å": [1.473, 1.471, 1.471]}, "charge_-3": {"change_in_formation_energy_meV": [155, 0, -147], "mean_distance_from_Al_to_its_3_nearest_O_Å": [1.901, 1.904, 1.906], "mean_distance_from_C_to_its_1_nearest_Al_Å": [1.98, 1.991, 2.001]}, "(+3/0)_above_the_valence_band_eV": [3.397, 3.395, 3.397], "(0/-3)_between_different_centres_above_the_valence_band_eV": [3.671, 3.645, 3.625]}, "biaxial_strain_on_(0 0 1)": {"strain_%": [-2.0, -1.0, 0.0, 1.0, 2.0], "stress_GPa": [-10.21, -4.89, 0.0, 4.36, 8.01], "volume_change_per_unit_strain": 1.42, "band_gap_eV": [5.648, 5.638, 5.627, 5.625, 5.643], "rise_of_the_valence_top_beyond_its_mean_slope_meV": [0, -1, 0, -4, -19], "charge_+3": {"change_in_formation_energy_meV": [179, 94, 0, -131, -318], "the_same_at_the_conduction_band_meV": [243, 128, 0, -136, -269], "mean_distance_from_Al_to_its_4_nearest_O_Å": [1.848, 1.851, 1.853, 1.858, 1.864], "mean_distance_from_C_to_its_2_nearest_O_Å": [1.287, 1.288, 1.287, 1.286, 1.284]}, "charge_0": {"change_in_formation_energy_meV": [-54, -15, 0, -2, -14], "mean_distance_from_Al_to_its_3_nearest_O_Å": [1.799, 1.804, 1.809, 1.814, 1.817], "mean_distance_from_C_to_its_1_nearest_O_Å": [1.469, 1.47, 1.471, 1.473, 1.476]}, "charge_-3": {"change_in_formation_energy_meV": [83, 62, 0, -83, -176], "mean_distance_from_Al_to_its_3_nearest_O_Å": [1.892, 1.899, 1.904, 1.908, 1.907], "mean_distance_from_C_to_its_1_nearest_Al_Å": [1.965, 1.979, 1.991, 2.002, 2.011]}, "(+3/0)_above_the_valence_band_eV": [3.318, 3.359, 3.395, 3.438, 3.496], "(0/-3)_between_different_centres_above_the_valence_band_eV": [3.69, 3.67, 3.645, 3.618, 3.59]}, "uniaxial_stress_along_[1 0 0]": {"strain_%": [-1.0, 0.0, 1.0], "stress_GPa": [-3.24, 0.0, 2.98], "volume_change_per_unit_strain": 0.55, "band_gap_eV": [5.607, 5.627, 5.648], "charge_+3": {"change_in_formation_energy_meV": [73, 0, -69], "the_same_at_the_conduction_band_meV": [14, 0, -5], "mean_distance_from_Al_to_its_4_nearest_O_Å": [1.848, 1.853, 1.859], "mean_distance_from_C_to_its_2_nearest_O_Å": [1.286, 1.287, 1.288]}, "charge_0": {"change_in_formation_energy_meV": [-34, 0, 27], "mean_distance_from_Al_to_its_3_nearest_O_Å": [1.808, 1.809, 1.81], "mean_distance_from_C_to_its_1_nearest_O_Å": [1.47, 1.471, 1.473]}, "charge_-3": {"change_in_formation_energy_meV": [-48, 0, 34], "mean_distance_from_Al_to_its_3_nearest_O_Å": [1.895, 1.904, 1.914], "mean_distance_from_C_to_its_1_nearest_Al_Å": [1.983, 1.991, 2.001]}, "(+3/0)_above_the_valence_band_eV": [3.359, 3.395, 3.427], "(0/-3)_between_different_centres_above_the_valence_band_eV": [3.64, 3.645, 3.647]}}, "run_times": ["HSE06 relaxation and search for lower states of the perfect supercell, in the DFT code (144 atoms): 38 s on one H100.", "HSE06 relaxation and search for lower states, in the DFT code, 3 runs (144 atoms): 42 to 48 s each on one H100.", "HSE06 relaxations and searches for lower states under strain of the perfect supercell, in the DFT code, 2 runs (144 atoms): 71 to 140 s each on one H200.", "HSE06 relaxations and searches for lower states under strain of the perfect supercell, in the DFT code (144 atoms): 72 s on one H100.", "HSE06 relaxations and searches for lower states under strain, in the DFT code, 3 runs (144 atoms): 252 to 399 s each on one H100.", "DD-r²SCAN relaxation and search for lower states of the perfect supercell, in the DFT code (144 atoms): 51 s on one H100.", "DD-r²SCAN relaxation and search for lower states, in the DFT code, 3 runs (144 atoms): 51 to 71 s each on one H100.", "r²SCAN relaxation and search for lower states of the perfect supercell, in the DFT code (144 atoms): 185 s on 8 vCPUs (AMD EPYC).", "r²SCAN relaxation and search for lower states, in the DFT code, 3 runs (144 atoms): 382 to 756 s each on 8 vCPUs (AMD EPYC)."]}